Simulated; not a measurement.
{"property": "ideal tensile strength", "host": "Co", "host_structure": "hcp", "load": "tension along [1 0 -1 1]", "series": ["Ideal strengths of hcp Co", "The ideal strength of hcp crystals in tension along [1 0 -1 1]"], "definition": "The crystal is stretched along [1 0 -1 1], which is z, with its atoms and the other five stresses relaxed. The x axis is along [-1 2 -1 0]. The ideal strength is the first peak of the true stress against the engineering strain, along a path that keeps the cell's periodicity and the symmetry that the load leaves. It is an upper bound for a crystal with no defects, and real ones usually fail far below it.", "method": "PBEsol, r²SCAN and RPBE each relaxed the crystal and followed its own path, in VASP 6.6.1 (a patched build), in a cell of 2 atoms with 17,496 k-points and Methfessel–Paxton smearing of 0.16 eV. All values are from plane waves to 600 eV and the PAW dataset Co_sv_GW. Stresses were corrected for the basis's Pulay stress. An optimiser of ours relaxed whatever the load's symmetry leaves free, until what was left should change the stress by about 1% or 0.02 GPa, though a point, even the peak, can be some 6% high where the crystal is about to give way. The highest point was then nudged, within that symmetry, and relaxed again more tightly. A fall of under 2% or 0.12 GPa isn't counted as a peak. The peak is the highest calculated point, so its strain can be off by half a step, and its stress can be about 2% low. The runs had collinear spin, from a ferromagnetic start. PBEsol's path was tested near its highest stress, and further back if it was unstable there. The test took the phonons by finite displacements (Phonopy), at the 8 wavevectors of a supercell of 16 atoms with 500 k-points, and long waves in every direction from the elastic constants under that stress. It misses instabilities at other wavevectors, and any that has healed by that strain. Wavevectors are in the conventional cell's reciprocal vectors. There is no spin–orbit coupling, zero-point motion or temperature.", "known_errors": "On the cases calculated so far, the main method missed its check against published measurements, most of them taken from abstracts or at second hand: the limit in tension should be at least the strength of the best whiskers, nanowires and sheets, and was 2.4 times that at the median of 31 axes. But it was over 10% below in 5, mostly fcc metals along [1 1 0], whose measurements are themselves doubtful. Over all, the order was right in 84% of the pairs whose measurements differ by over 30%. In a sample of cases, a finer k-mesh with less smearing moved most peaks by under 1%, but several metals' by up to 7%. Where a curve pauses, the mesh can also decide whether that pause counts as the first peak, and so change the value severalfold. Single points in a second code, our DFT code, on the same structures gave most peak stresses within 2%, and all over 1 GPa within 6%. A metal's first slope is less certain than its peak. r²SCAN overstates ferromagnetic metals' moments, so PBEsol is the main method here.", "doubts": ["r²SCAN wrongly puts hcp Co 33 meV an atom above fcc, and in it the basal planes gain about 4 meV an atom by pairing up, even with no load. Where the load's symmetry allows, its path falls into that form, so an early peak of its own is probably the functional's fault."], "peak_stress_GPa": {"PBEsol": 17.7, "r2SCAN": 8.19, "RPBE": 12.8}, "agreement": "The methods span 9.51 GPa, or 74% of their mean size.", "strain_at_the_peak_percent": {"PBEsol": 7.5, "r2SCAN": 6.2, "RPBE": 6.6}, "how_the_path_ends": {"PBEsol, r2SCAN and RPBE": "The stress passes through a smooth peak."}, "earlier_instability": "In PBEsol no tested phonon or long wave is clearly unstable at a strain of 7.5%, where the stress is 100% of its highest.", "peak_stress_over_modulus_under_this_load_PBEsol": 0.059, "unstrained_crystal": {"space_group": "P6_3/mmc (194)", "conventional_cell_to_which_the_indices_refer": {"PBEsol": {"a_ang": 2.457, "c_ang": 3.969, "gamma": 120.0}, "r2SCAN": {"a_ang": 2.469, "c_ang": 4.014, "gamma": 120.0}, "RPBE": {"a_ang": 2.516, "c_ang": 4.071, "gamma": 120.0}}, "modulus_under_this_load_from_the_elastic_constants_PBEsol_GPa": 297, "the_same_from_a_parabola_through_the_path's_first_three_points_PBEsol_GPa": 301, "structure_PBEsol": {"cell_ang": [[-1.229, -1.452, 1.556], [2.458, 0.0, 0.0], [0.0, 2.903, 2.707]], "atoms_ang": ["Co 1.229 0.242 1.195", "Co 0.000 1.210 3.068"]}}, "path_PBEsol": {"columns": ["strain_percent", "stress_GPa", "energy_meV_per_atom", "volume_change_percent", "strain_along_x_percent", "strain_along_y_percent", "the_Co–Co_bond_that_stretches_most_ang", "moment_muB_per_cell"], "rows": ["0.0 | -0.05 | 0.0 | 0.0 | 0.0 | 0.0 | 2.439 | 3.14", "1.0 | 2.9 | 1.0 | 0.4 | -0.3 | -0.3 | 2.459 | 3.15", "2.5 | 7.12 | 5.9 | 1.1 | -0.6 | -0.8 | 2.49 | 3.16", "5.0 | 13.5 | 22.5 | 2.2 | -1.0 | -1.6 | 2.549 | 3.19", "6.2 | 16.2 | 34.1 | 2.8 | -1.2 | -2.1 | 2.588 | 3.2", "7.5 | 17.7 | 47.4 | 3.3 | -1.1 | -2.9 | 2.659 | 3.21", "8.1 | 17.6 | 54.2 | 3.5 | -0.9 | -3.5 | 2.71 | 3.22", "8.8 | -2.8 | 54.4 | 0.6 | 3.2 | -10.4 | 3.011 | 3.23", "10.0 | -7.48 | 50.2 | -0.1 | 3.2 | -12.1 | 3.123 | 3.23"]}, "tests_of_stability_PBEsol": {"columns": ["strain_percent", "lowest_phonon", "stiffness_of_the_softest_long_wave_GPa"], "rows": ["7.5 | 1.00 THz at q = (0, 0, 0.5) | 11.8"]}, "path_r2SCAN_strain_percent_and_stress_GPa": "0.0 -0.01; 1.0 1.58; 2.5 4.29; 3.8 6.16; 4.4 6.92; 5.0 7.6; 5.6 8.03; 6.2 8.19; 6.6 8.06; 6.9 7.87", "path_RPBE_strain_percent_and_stress_GPa": "0.0 0.01; 1.0 2.36; 2.5 5.71; 5.0 10.8; 6.2 12.6; 6.6 12.8; 7.1 12.7; 7.5 12.2", "at_the_highest_stress_PBEsol": {"space_group": "C2/m (12)", "stresses_xx_yy_zz_yz_xz_xy_GPa_tension_positive": [0.0, 0.0, 17.7, 0.0, 0.0, 0.0], "bonds_in_the_cell_with_their_lengths_unstrained_and_here_ang": ["1 Co–Co: 2.44 to 2.66", "2 Co–Co: 2.44 to 2.51", "4 Co–Co: 2.46 to 2.49", "2 Co–Co: 2.44 to 2.43", "2 Co–Co: 2.46 to 2.43", "1 Co–Co: 2.44 to 2.39"], "structure": {"cell_ang": [[-1.216, -1.41, 1.658], [2.432, 0.0, 0.0], [0.0, 2.82, 2.94]], "atoms_ang": ["Co 1.216 0.228 1.310", "Co 0.000 1.182 3.288"]}}, "run_times": ["PBEsol relaxation of the crystal, in VASP (2 atoms): 621 s on 16 vCPUs (AMD EPYC).", "PBEsol relaxations along the path, in VASP, 9 runs (2 atoms): 1,566 to 9,527 s each on 16 vCPUs (AMD EPYC).", "PBEsol phonons and stiffness of the unstrained crystal, in VASP (36 atoms): 15,939 s on 32 vCPUs (Intel Xeon).", "PBEsol phonons and stiffness of the strained crystal, in VASP (16 atoms): 14,144 s on 32 vCPUs (Intel Xeon).", "r²SCAN relaxation of the crystal, in VASP (2 atoms): 538 s on 16 vCPUs (AMD EPYC).", "r²SCAN relaxations along the path, in VASP, 11 runs (2 atoms): 1,749 to 22,079 s each on 16 vCPUs (AMD EPYC).", "RPBE relaxation of the crystal, in VASP (2 atoms): 219 s on 16 vCPUs (AMD EPYC).", "RPBE relaxations along the path, in VASP, 7 runs (2 atoms): 1,992 to 5,631 s each on 16 vCPUs (AMD EPYC)."]}